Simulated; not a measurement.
{"formula": "Ca2GdBiO6", "space_group": "R3", "property": "Bader charges", "method": {"name": "r²SCAN, with Bader's analysis of the density", "program": "our DFT code", "known_error": "In our tests on over 100 crystals, our DFT code's and VASP's mean charges of an element differed by 0.01 e in the median, and by about 0.3 e at most, in perchlorates, where our DFT code's match a calculation with all the electrons."}, "notes": ["A Bader charge is not an oxidation state: in a salt it's usually smaller, and in an alloy it also counts how the atoms share the space.", "Our own script averages the atoms' charges, and gives any maximum of the density on a bond between two like atoms of a non-metal or metalloid to those atoms.", "The values leave out spin–orbit coupling.", "The remaining notes are on the crystal's structure and ground state.", "The gap in r²SCAN is typically 20 to 30% too narrow, by our tests.", "r²SCAN can choose the wrong magnetic order, or give one to a crystal that really has none."], "caution": "The crystal's structure or ground state is in some doubt; see the notes after the results.", "structure": {"cell": {"a": 5.796, "c": 14.974}, "sites": [["Ca", "3a", 0, 0, 0], ["Ca", "3a", 0, 0, 0.4971], ["Gd", "3a", 0, 0, 0.2203], ["Bi", "3a", 0, 0, 0.713], ["O", "9b", 0.0554, 0.3399, 0.7817], ["O", "9b", 0.0657, 0.6933, 0.2872]], "relaxed_in": "r²SCAN", "starting_structure": "a guess, made by putting other elements into another crystal's structure, and relaxing or resizing it with learned potentials"}, "values": {"mean_charges_e": {"Ca": 1.6, "Gd": 2.14, "Bi": 2.57, "O": -1.32}, "mean_basin_volumes_Å3": {"Ca": 12.3, "Gd": 14.8, "Bi": 12.9, "O": 15.5}}, "ground_state": {"method": "r²SCAN", "program": "our DFT code", "energy_above_hull_meV_per_atom": 6, "magnetic_order": "ferromagnetic", "kind_of_order_is_decided_in_this_method": false}, "notes_on_the_results": {"notes": ["The remaining notes are on the crystal's structure and ground state.", "The magnetic order is undecided, since the lowest states are too close to rank with confidence.", "The gap depends on the order: in r²SCAN and on the same k-points, another state, with opposed spins and no net moment, has a gap that is 0.10 eV wider."]}, "run_times": {"this_property": ["Our DFT code, r²SCAN single point with Bader charges (10 atoms, 400 k-points, spin-polarised): 39 s on 16 vCPUs (Intel Xeon)."]}}